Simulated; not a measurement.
{"material": "C2/m As₂Te₃(001) on Ibam SiS₂(010)", "family": "junctions of semiconductors and insulators", "design": {"substrate": "SiS2", "film": "As2Te3", "fit": 1}, "method": "One abrupt interface between two stoichiometric slabs in vacuum, at 0 K, with the film strained to the substrate. Indices are on the axes of each space group's standard setting. Each crystal was relaxed beforehand in r²SCAN+rVV10 in VASP. The learned potential PET-MAD ranked its faces and endings, and with D3 chose the arrangement, and but for magnetic metals and some other magnets set the film's thinning and inner displacements and each slab's far face, which DFT holds as they are. r²SCAN+rVV10 in our DFT code (PAW, 480 eV, dipole correction) relaxed up to 6 Å on each side of the interface, and the same atoms of each slab alone, for up to three pairs of endings. The values are those of the pair with the highest work of separation less the cost of its two cuts, which is the potential's less what the bare slabs gain in DFT. Band edges are those of the unstrained bulk crystals in HSE06, plus any spin–orbit shift from r²SCAN in VASP, lined up by the atoms' potentials in each slab's middle, and followed to the interface along any field there.", "check_against_measurements": {"summary": "The valence offsets were compared with published measurements on 103 pairs, whatever face was measured, and the conduction offsets on 40, many of them derived from measured gaps. They were 0.91 and 0.93 eV off (root mean square). Half of the valence offsets were within 0.38 eV, but 19 missed by over 1 eV, and the worst by 3.9 eV. Sorted afterwards, those with a face that is said to be made neutral by a partly filled plane, or with a warning of a field, did no better than predicting no change, and those with a gap of over 6 eV were about 1.2 eV off. The work and the dipole are unchecked. About a fifth of the library was added after this comparison: most of its magnets, ordered alloys and semimetals, every crystal of over 24 atoms, and those with Pr, Nd or a noble gas.", "properties": {"valence offset": {"bar": "missed, with a mean error in a change of 0.92 eV, against a bar of 0.35 and 1.76 for predicting no change", "least_change_taken_as_resolved": "0.95 eV"}, "conduction offset": {"bar": "missed, with a mean error in a change of 0.70 eV, against a bar of 0.35 and 1.42 for predicting no change", "least_change_taken_as_resolved": "0.95 eV"}}}, "known_limit": "Our DFT code often warns that a k-mesh, which is shifted off Γ, lacks the crystal's symmetry. For 107 bulk crystals with that warning, the HSE06 gaps were within 0.1 eV of VASP's. Its effect on the slabs is untested.", "warnings": ["Spin–orbit coupling may close or invert As₂Te₃'s gap, which these edges don't allow for, so they may be out by a few tenths of an eV.", "Nothing tests how far the two crystals would react in time, or whether this interface could be grown. Other faces, endings or oxygen contents can give very different values."], "substrate": {"formula": "SiS2", "space_group": "Ibam", "lattice_lengths_A": [5.58, 9.494, 5.525], "face": "(010)", "cells_in_the_ending": 1, "outer_planes_before_relaxing": "S₂, Si₂ at 1.1 Å, S₂ at 2.3 Å", "on_the_relaxed_bare_face": "each element's outermost atom lies at a depth of 0.0 Å for S and 1.2 Å for Si", "hse06_gap_eV": 3.88, "r2scan_rvv10_gap_without_spin_orbit_coupling_eV": 3.13, "spin_orbit_coupling_included": false, "bare_ionisation_energy_eV": 6.88, "bare_electron_affinity_eV": 3.01}, "film": {"formula": "As2Te3", "space_group": "C2/m", "lattice_lengths_A": [14.653, 4.022, 10.022], "face": "(001)", "cells_in_the_ending": 1, "outer_planes_before_relaxing": "As, Te at 1.0 Å, Te at 1.5 Å, As at 3.0 Å", "on_the_relaxed_bare_face": "each element's outermost atom lies at a depth of 0.0 Å for As and 0.8 Å for Te", "note": "The lattice lengths are the unstrained crystal's, and the bare levels the strained film's.", "hse06_gap_eV": 0.67, "r2scan_rvv10_gap_without_spin_orbit_coupling_eV": 0.57, "spin_orbit_coupling_included": true, "bare_ionisation_energy_eV": 4.94, "bare_electron_affinity_eV": 4.27}, "fit": "3 cells of As₂Te₃(001) on 3 of SiS₂(010), with [110] along [101], in 92.5 Å² and 162 atoms; the film is strained by +4.7% and −0.1% in the plane and −2.0% along its normal", "values": {"valence_offset_eV": 2.06, "conduction_offset_eV": -1.15, "work_of_separation_J_per_m2": 0.2, "shortest_distance_across_A": 3.37, "interface_dipole_eV": 0.12, "alignment": "straddling (type I), with the lower conduction edge in As₂Te₃ and the higher valence edge in As₂Te₃"}, "standard_errors": {}, "definitions": {"valence_offset_eV": "The film's valence edge less the substrate's.", "conduction_offset_eV": "The film's conduction edge less the substrate's.", "work_of_separation_J_per_m2": "The energy to part the interface into two relaxed slabs, with the film still strained.", "shortest_distance_across_A": "The shortest distance between an atom of the substrate and one of the film.", "interface_dipole_eV": "How far joining raises the film's levels against the substrate's, from where a common vacuum level puts them."}, "search": ["the learned potential PET-MAD, with D3's dispersion, relaxed 32 placings, and has a work of separation of 0.24 J/m² for this one", "SiS₂ ends, before relaxing and in one cell of its face, in S₂, Si₂ at 1.1 Å, S₂ at 2.3 Å", "As₂Te₃ ends, before relaxing and in one cell of its face, in As, Te at 1.0 Å, Te at 1.5 Å, As at 3.0 Å"], "other_endings": [], "bonding": "shortest distance across 3.37 Å (As–S, the film's atom first); contacts within 1.17 times their covalent radii and 0.7 Å of both atoms' shortest: none", "structure": {"cell_A": [[5.525, 5.58, 0.0], [-11.049, 5.58, 0.0], [0.0, 0.0, 60.48]], "symbols": "S S Si Si S S S S Si Si S S S S Si Si S S S S Si Si S S S S Si Si S S S S Si Si S S S S Si Si S S S S Si Si S S S S Si Si S S S S Si Si S S S S Si Si S S S S Si Si S S As Te Te As Te Te As Te Te As As Te Te As Te Te As Te Te As As Te Te As Te Te As Te Te As As Te Te As Te Te As Te Te As As Te Te As Te Te As Te Te As As Te Te As Te Te As Te Te As As Te Te As Te Te As Te Te As As Te Te As Te Te As Te Te As As Te Te As Te Te As Te Te As", "substrate_atoms": 72, "positions_from_the_learned_potential_A": [[-5.53, 9.52, 6.59], [-2.76, 7.23, 6.59], [-1.38, 8.37, 7.74], [-4.15, 8.37, 7.74], [-5.53, 7.21, 8.88], [-2.77, 9.53, 8.88], [-2.76, 6.75, 11.45], [-5.52, 9.99, 11.45], [-9.67, 5.58, 12.58], [-6.91, 5.58, 12.58], [-8.29, 4.41, 13.71], [-5.52, 6.75, 13.71], [-5.52, 9.54, 16.2], [-2.76, 7.2, 16.2], [-1.38, 8.37, 17.33], [-4.14, 8.37, 17.33], [-5.52, 7.2, 18.46], [-2.76, 9.54, 18.46], [-2.72, 6.74, 20.95], [-5.59, 10.02, 21.01], [-4.17, 5.6, 22.02], [-1.4, 5.55, 22.14], [-8.26, 4.43, 23.2], [-0.07, 6.68, 23.38], [-0.0, 3.94, 6.59], [-8.29, 7.23, 6.59], [-6.91, 8.37, 7.74], [1.38, 2.79, 7.74], [-0.0, 1.63, 8.88], [2.76, 3.95, 8.88], [-8.29, 6.75, 11.45], [0.0, 4.41, 11.45], [1.38, 5.58, 12.58], [4.14, 5.58, 12.58], [2.76, 4.41, 13.71], [0.0, 1.17, 13.71], [0.0, 3.96, 16.2], [-8.29, 7.2, 16.2], [-6.91, 8.37, 17.33], [1.38, 2.79, 17.33], [0.0, 1.62, 18.46], [2.76, 3.96, 18.46], [-8.36, 6.76, 20.93], [0.02, 4.39, 21.06], [-9.69, 5.58, 22.11], [-6.93, 5.6, 22.0], [2.76, 4.45, 23.39], [-5.56, 6.82, 23.09], [-5.53, 3.94, 6.59], [-2.76, 1.65, 6.59], [-1.38, 2.79, 7.74], [-4.15, 2.79, 7.74], [-0.0, 7.21, 8.88], [-2.77, 3.95, 8.88], [2.76, 6.75, 11.45], [-5.52, 4.41, 11.45], [-4.14, 5.58, 12.58], [-1.38, 5.58, 12.58], [-2.76, 4.41, 13.71], [0.0, 6.75, 13.71], [-5.52, 3.96, 16.2], [-2.76, 1.62, 16.2], [-1.38, 2.79, 17.33], [-4.14, 2.79, 17.33], [0.0, 7.2, 18.46], [-2.76, 3.96, 18.46], [2.72, 6.76, 21.1], [-5.55, 4.43, 20.89], [1.36, 5.57, 22.23], [4.12, 5.59, 22.2], [-2.85, 4.4, 23.2], [0.02, 1.12, 23.33], [-7.59, 8.24, 53.89], [-2.79, 8.56, 53.05], [-6.24, 6.36, 52.5], [-4.96, 8.75, 51.12], [-9.3, 5.4, 50.05], [-3.59, 6.95, 49.4], [-2.38, 9.2, 48.33], [-6.65, 5.92, 46.87], [-4.62, 9.32, 46.45], [-9.0, 5.89, 45.41], [-3.49, 7.17, 44.22], [-2.34, 9.32, 43.18], [-5.84, 7.15, 42.75], [-4.56, 9.43, 41.29], [-8.89, 6.11, 40.25], [-3.18, 7.66, 39.59], [-7.5, 4.34, 38.54], [-6.25, 6.64, 37.08], [-4.21, 10.04, 36.66], [-8.59, 6.61, 35.62], [-3.08, 7.89, 34.42], [-7.45, 4.46, 33.39], [-5.43, 7.87, 32.96], [-4.16, 10.15, 31.5], [-8.5, 6.82, 30.44], [-2.76, 8.36, 29.79], [-7.11, 5.02, 28.72], [-5.88, 7.43, 27.34], [-9.32, 5.17, 26.85], [-8.18, 7.31, 25.9], [-0.23, 4.52, 53.89], [4.57, 4.84, 53.05], [1.12, 2.64, 52.5], [2.4, 5.03, 51.12], [-1.94, 1.68, 50.05], [-7.27, 8.81, 49.4], [4.99, 5.48, 48.33], [0.71, 2.2, 46.87], [2.75, 5.6, 46.45], [-1.63, 2.17, 45.41], [-7.17, 9.03, 44.22], [5.03, 5.6, 43.18], [1.53, 3.43, 42.75], [2.8, 5.71, 41.29], [-1.52, 2.39, 40.25], [-6.86, 9.52, 39.59], [-0.13, 0.62, 38.54], [1.12, 2.92, 37.08], [3.15, 6.32, 36.66], [-1.23, 2.89, 35.62], [-6.76, 9.75, 34.42], [-0.09, 0.74, 33.39], [1.94, 4.15, 32.96], [3.21, 6.43, 31.5], [-1.12, 3.11, 30.45], [4.6, 4.66, 29.8], [0.27, 1.3, 28.71], [1.58, 3.66, 27.28], [-1.92, 1.52, 26.77], [-0.77, 3.7, 25.92], [-3.91, 6.38, 53.89], [0.89, 6.7, 53.05], [-2.56, 4.5, 52.5], [-1.28, 6.89, 51.12], [-5.62, 3.54, 50.05], [0.1, 5.09, 49.4], [1.3, 7.34, 48.33], [-2.97, 4.06, 46.87], [-0.94, 7.46, 46.45], [-5.32, 4.03, 45.41], [0.2, 5.31, 44.22], [1.35, 7.46, 43.18], [-2.15, 5.29, 42.75], [-0.88, 7.57, 41.29], [-5.2, 4.25, 40.25], [0.5, 5.8, 39.59], [-3.81, 2.48, 38.54], [-2.56, 4.78, 37.08], [-0.53, 8.18, 36.66], [-4.91, 4.75, 35.62], [0.6, 6.03, 34.42], [-3.77, 2.6, 33.39], [-1.75, 6.01, 32.96], [-0.47, 8.29, 31.5], [-4.8, 4.97, 30.45], [0.94, 6.51, 29.78], [-3.39, 3.17, 28.72], [-2.05, 5.56, 27.38], [-5.57, 3.41, 26.77], [-4.42, 5.6, 25.99]], "relaxed_positions_A": [[-5.53, 9.52, 6.59], [-2.76, 7.23, 6.59], [-1.38, 8.37, 7.74], [-4.15, 8.37, 7.74], [-5.53, 7.21, 8.88], [-2.77, 9.53, 8.88], [-2.76, 6.75, 11.45], [-5.52, 9.99, 11.45], [-9.67, 5.58, 12.58], [-6.91, 5.58, 12.58], [-8.29, 4.41, 13.71], [-5.52, 6.75, 13.71], [-5.52, 9.54, 16.2], [-2.76, 7.2, 16.2], [-1.38, 8.37, 17.33], [-4.14, 8.37, 17.33], [-5.52, 7.2, 18.46], [-2.76, 9.54, 18.46], [-2.72, 6.74, 20.95], [-5.59, 10.01, 21.0], [-4.17, 5.6, 22.02], [-1.4, 5.55, 22.14], [-8.26, 4.42, 23.18], [-0.06, 6.68, 23.37], [-0.0, 3.94, 6.59], [-8.29, 7.23, 6.59], [-6.91, 8.37, 7.74], [1.38, 2.79, 7.74], [-0.0, 1.63, 8.88], [2.76, 3.95, 8.88], [-8.29, 6.75, 11.45], [0.0, 4.41, 11.45], [1.38, 5.58, 12.58], [4.14, 5.58, 12.58], [2.76, 4.41, 13.71], [0.0, 1.17, 13.71], [0.0, 3.96, 16.2], [-8.29, 7.2, 16.2], [-6.91, 8.37, 17.33], [1.38, 2.79, 17.33], [0.0, 1.62, 18.46], [2.76, 3.96, 18.46], [-8.36, 6.76, 20.92], [0.02, 4.39, 21.05], [-9.69, 5.58, 22.1], [-6.94, 5.6, 22.0], [2.76, 4.45, 23.37], [-5.56, 6.81, 23.09], [-5.53, 3.94, 6.59], [-2.76, 1.65, 6.59], [-1.38, 2.79, 7.74], [-4.15, 2.79, 7.74], [-0.0, 7.21, 8.88], [-2.77, 3.95, 8.88], [2.76, 6.75, 11.45], [-5.52, 4.41, 11.45], [-4.14, 5.58, 12.58], [-1.38, 5.58, 12.58], [-2.76, 4.41, 13.71], [0.0, 6.75, 13.71], [-5.52, 3.96, 16.2], [-2.76, 1.62, 16.2], [-1.38, 2.79, 17.33], [-4.14, 2.79, 17.33], [0.0, 7.2, 18.46], [-2.76, 3.96, 18.46], [2.72, 6.76, 21.09], [-5.54, 4.43, 20.88], [1.36, 5.57, 22.22], [4.12, 5.59, 22.2], [-2.85, 4.4, 23.2], [0.03, 1.13, 23.32], [-7.56, 8.27, 53.89], [-2.76, 8.59, 53.04], [-6.21, 6.4, 52.49], [-4.93, 8.79, 51.12], [-9.27, 5.44, 50.05], [-3.56, 6.99, 49.4], [-2.35, 9.23, 48.33], [-6.62, 5.95, 46.87], [-4.59, 9.35, 46.45], [-8.97, 5.92, 45.41], [-3.46, 7.2, 44.21], [-2.31, 9.35, 43.18], [-5.81, 7.18, 42.75], [-4.53, 9.47, 41.29], [-8.86, 6.15, 40.25], [-3.15, 7.69, 39.58], [-7.47, 4.37, 38.54], [-6.22, 6.67, 37.08], [-4.18, 10.07, 36.66], [-8.56, 6.64, 35.61], [-3.05, 7.92, 34.42], [-7.42, 4.49, 33.39], [-5.4, 7.9, 32.96], [-4.12, 10.19, 31.5], [-8.49, 6.84, 30.39], [-2.74, 8.36, 29.81], [-7.11, 4.99, 28.7], [-5.89, 7.42, 27.4], [-9.32, 5.17, 26.81], [-8.17, 7.32, 25.92], [-0.2, 4.55, 53.89], [4.6, 4.87, 53.04], [1.15, 2.68, 52.49], [2.44, 5.07, 51.12], [-1.91, 1.72, 50.05], [-7.24, 8.85, 49.4], [5.02, 5.51, 48.33], [0.74, 2.23, 46.87], [2.78, 5.63, 46.45], [-1.6, 2.2, 45.41], [-7.14, 9.06, 44.21], [5.06, 5.63, 43.18], [1.56, 3.46, 42.75], [2.83, 5.75, 41.29], [-1.49, 2.43, 40.25], [-6.83, 9.55, 39.58], [-0.1, 0.65, 38.54], [1.15, 2.95, 37.08], [3.18, 6.35, 36.66], [-1.2, 2.92, 35.61], [-6.73, 9.78, 34.42], [-0.06, 0.77, 33.39], [1.97, 4.18, 32.96], [3.24, 6.47, 31.5], [-1.13, 3.13, 30.4], [4.62, 4.66, 29.81], [0.27, 1.26, 28.69], [1.56, 3.65, 27.35], [-1.93, 1.52, 26.74], [-0.76, 3.7, 25.93], [-3.88, 6.41, 53.89], [0.92, 6.73, 53.04], [-2.53, 4.54, 52.49], [-1.25, 6.93, 51.12], [-5.59, 3.58, 50.05], [0.13, 5.13, 49.4], [1.33, 7.37, 48.33], [-2.94, 4.09, 46.87], [-0.91, 7.49, 46.45], [-5.29, 4.06, 45.41], [0.23, 5.34, 44.21], [1.38, 7.49, 43.18], [-2.12, 5.32, 42.75], [-0.85, 7.61, 41.29], [-5.17, 4.29, 40.25], [0.53, 5.83, 39.58], [-3.78, 2.51, 38.54], [-2.53, 4.81, 37.08], [-0.5, 8.21, 36.66], [-4.88, 4.78, 35.61], [0.63, 6.06, 34.42], [-3.74, 2.63, 33.39], [-1.72, 6.04, 32.96], [-0.44, 8.33, 31.5], [-4.81, 4.99, 30.39], [0.96, 6.52, 29.79], [-3.39, 3.15, 28.7], [-2.08, 5.55, 27.43], [-5.58, 3.41, 26.73], [-4.41, 5.6, 26.01]], "largest_force_eV_per_A": 0.042}, "run_times": ["structure search with the learned potential PET-MAD and D3 (162 atoms): 308 s on 16 vCPUs (Intel Xeon).", "r²SCAN+rVV10 potentials and edges of a bulk crystal in our DFT code, 2 runs (6 to 10 atoms): 4 to 6 s each on 16 vCPUs (AMD EPYC).", "HSE06 band edges of a bulk crystal in our DFT code, 2 runs (6 to 10 atoms): 7 to 19 s each on 16 vCPUs (AMD EPYC).", "r²SCAN+rVV10 relaxation of a slab in our DFT code, 3 runs (72 to 162 atoms): 57 to 422 s each on 16 vCPUs (Intel Xeon).", "r²SCAN+rVV10 single point of a slab in our DFT code, 3 runs (72 to 162 atoms): 42 to 389 s each on 16 vCPUs (Intel Xeon)."]}